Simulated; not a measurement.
{"formula": "CaSn(PO4)2", "space_group": "C2/c", "property": "orbital make-up of the electronic states", "method": {"name": "r²SCAN, with Löwdin's projections of the states", "program": "our DFT code", "known_error": "In our tests on 61 crystals, our DFT code and VASP agreed within 0.05 eV on a centre and 1 point on a share nine times in ten, but another choice of orbitals often changes a share by 10 to 60% of itself, and typically moves a centre by 0.1 eV, or by 0.3 for an early metal's d and 0.7 for a metal's p."}, "notes": ["Our DFT code projects the states on free atoms' orbitals, made orthogonal by Löwdin's method, and our own script averages over energy, so counts and shares are approximate.", "A shell's centre is the mean energy of the middle 80% of its filled states, over all its element's atoms, and its marks are the means around their 10% and 90% points. Its count includes its share of the bonds, so a formally empty shell has one too.", "What a shell has below the lowest energy that is counted, as in the 2s bands of N, O and F, is left out, so its count can be short.", "Energies are from the valence-band top, and states are counted down to −12 eV, or −17 for Sn 5s. A shell may have gaps between its marks, so its centre is a mean and needn't be a level. Weight in a distant band can pull a mark far out, and the centre too.", "The shares of the highest filled and the lowest empty state are means over any states that are degenerate with them. Those within 0.3 eV can differ, since a flatter band nearby can outweigh that state.", "The rest of the states lies in shells that aren't named, such as most elements' outer s, or in no orbital, as between the atoms. At the lowest empty state it is so large that the named shells are a poor description. Most metals' empty p shells aren't projected on, so their neighbours' counts and shares take in part of that weight.", "The empty d shell of Ca is projected on for the shares, and not for the counts.", "The d shell of Ca is wide enough to take in part of the neighbours' states, so its weight in the filled states can be too high.", "These states are calculated without spin–orbit coupling, which would split Sn 5p.", "The remaining notes are on the crystal's structure and ground state.", "The gap in r²SCAN is typically 20 to 30% too narrow, by our tests."], "values": {"filled_shells": {"Sn 5s": {"electrons_per_atom": 0.6, "centre_eV": -8.22, "lower_mark_eV": -9.7, "upper_mark_eV": -3.7}, "Sn 5p": {"electrons_per_atom": 0.9, "centre_eV": -5.78, "lower_mark_eV": -8.2, "upper_mark_eV": -2.7}, "P 3p": {"electrons_per_atom": 1.1, "centre_eV": -5.04, "lower_mark_eV": -7.1, "upper_mark_eV": -2.6}, "O 2p": {"electrons_per_atom": 5.1, "centre_eV": -2.82, "lower_mark_eV": -6.6, "upper_mark_eV": -0.6}}, "shares_within_0.3_eV_of_the_valence_band_top_percent": {"O 2p": 97, "P 3p": 1, "Ca 3d": 1, "the rest": 2}, "shares_within_0.3_eV_of_the_conduction_band_bottom_percent": {"Sn 5s": 40, "O 2p": 19, "P 3p": 2, "Ca 3d": 1, "the rest": 39}, "shares_of_the_highest_filled_state_percent": {"O 2p": 98, "the rest": 1}, "shares_of_the_lowest_empty_state_percent": {"Sn 5s": 37, "O 2p": 16, "P 3p": 2, "the rest": 46}}, "structure": {"cell": {"a": 16.221, "b": 5.248, "c": 7.98, "beta": 117.56}, "sites": [["Ca", "4e", 0, 0.6743, 0.25], ["Sn", "4c", 0.25, 0.25, 0], ["P", "8f", 0.1362, 0.2365, 0.2499], ["O", "8f", 0.0437, 0.275, 0.0801], ["O", "8f", 0.1358, 0.0199, 0.8494], ["O", "8f", 0.1515, 0.4622, 0.3896], ["O", "8f", 0.2223, 0.2283, 0.2181]], "relaxed_in": "r²SCAN", "starting_structure": "a guess, made by putting other elements into another crystal's structure, and relaxing or resizing it with learned potentials"}, "ground_state": {"method": "r²SCAN", "program": "our DFT code", "energy_above_hull_meV_per_atom": 1, "magnetic_order": "none"}, "run_times": {"this_property": ["Our DFT code, r²SCAN single point with density of states, 2 runs (24 atoms, 100 k-points, 968-point k-mesh for the density of states): 56 to 79 s each on 16 vCPUs (AMD EPYC).", "Of these, the runs added for the analysis of the shells (methods run: r²SCAN) used 21 vCPU-minutes.", "Of these, the runs added for the analysis of the band edges (methods run: r²SCAN) used 15 vCPU-minutes.", "A calculation may also rest on runs that weren't added for it."]}}